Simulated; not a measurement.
{"series": "Thermal ALD from MoO2Cl2 and CH3OH", "what_changes": "the film or its face", "about": "These values are gathered from the members' own records, and the series may have further members that aren't given here. A pair of members is compared in the methods that have both. The methods disagree on it if two put it in opposite orders, each by more than any stated margin, and it's otherwise too close to tell if one is within that margin. Signs are counted likewise. A percentage is null where the mean size is within the margin. Agreement between methods doesn't show that they're right.", "quantities": [{"quantity": "the width of the film's window of self-limited growth up to 400 °C, in K (25 for each temperature in it)", "methods_and_checks": ["Our own mean-field simulations of thermal ALD on one face of the film, every 25 °C from 50 to 650 °C, with rate constants from plane-wave DFT: rev-vdW-DF2's structures and vibrations, and each functional's single points. Doses are 10 Pa of the precursor for 2 s and 100 Pa of each co-reactant for 10 s. optB88-vdW is close kin to rev-vdW-DF2, and RPBE has no dispersion, which can give a molecule a false barrier to landing. The model has only the film's own surface and buries free carbon only where a quantity says so, so it can miss the decomposition that ends a real window. It assumes that by-products never return, so that an uphill cycle can run, that a dose of Si or B limits itself, and that just one layer of a compound film can react in a cycle, and mixes freely. It also assumes that H and a co-reactant's own species don't crowd the precursor's, though in DFT's layers they do. Many windows rest on that, so a note gives rev-vdW-DF2's value with shared crowding where it differs. Each cycle has its own list of steps, whose choice can change a carbon-bearing precursor's growth hundreds of times, and decide whether there is any. A full layer can jam, since a step's products need their whole size in it, which can give a false lack of growth. Growth can be very sensitive to those sizes: making one residue 7% smaller cut one cycle's a hundredfold, and giving fragments that differ only in H their own sizes, in place of one, moved some onsets by over 200 K, in several functionals alike. Growth counts as the film's where it's near its composition, the precursor doesn't go on depositing with its residues, and no one foreign solid stays favoured, with over one atom a nm² of its foreign elements on the face, through all the doses (in unlimited growth, the precursor's) of the last cycle, or of most of the last ones where they swing. One usually is after some dose, so a real film may be impure. Growth doesn't count as self-limited where a longer dose of the precursor, or of a co-reactant with Al or Zn, was found to raise the deposit steeply, to several layers. All four functionals put every checked deposition from a halide, a carbonyl or RuO4 too far uphill, by about half of its enthalpy's mean size, so a lack of growth, or etching, may be false even where they agree. This model missed our pass mark against published processes (70% of each outcome right, and temperatures within 50 K, better than guessing their median and 75% in order). So did an earlier version, whose cases guided its changes. It ran at its own doses, on flat faces, and is fitted to no case, but wasn't built blind to any. Growth counted, self-limited or not, at any temperature that the paper tried, unless one foreign solid stayed favoured. The figures are rev-vdW-DF2's. Its new cases are too few for a pass. Of 6 processes that grew the metal, it grew it in 3, but all of those are just old cases with one more dose. In 6 that grew an oxide or a nitride, it grew no metal, but nothing else either. For 7 precursors, its temperatures of decomposition were a mean 219 K from the published ones (42% of the absolute temperature; +162 K with its sign), or 120 K (23%; +40 K) if their carbon can become graphite, against 85 K for guessing their median. Many of the published ones are only upper bounds, and one is disputed. On the old cases, which are no test of the changes, it grew the metal in 19 of the 24 that did (RPBE in 4, and rev-vdW-DF2 in 2 if every adsorbate crowds every other), and wrongly in 3 of the 11 that didn't. It was off by 78 K (16%; +58 K) in 18 lowest reported temperatures of growth, against 47 K for guessing, and by 267 K (50%; +255 K) in 8 of decomposition, or 126 K (24%; +37 K) with graphite, against 86 K. Temperatures outside 50 to 650 °C count as those ends, and without graphite 9 of the 15 precursors didn't decompose below 650 °C. Most of the processes that grew the metal burn the ligands of Ru, Rh or Ir, and none confirms the model's growth from a chloride, or of a silicide or an aluminide. The model also missed our pass mark on published processes for Co, Cu, Ni, Pt, W and four nitrides, with no silicide or aluminide among them. They were listed beforehand, but the model was then changed after runs on closely related cycles, and a few weren't calculated. In rev-vdW-DF2 it grew the metal in 13 of 15 that did (7 if every adsorbate crowds every other, and 4 in RPBE), though two of those were only a Cu precursor's own decomposition. The count stayed at 13 until more of nitrogen's steps were added, which made it 14, but that came after these results had been seen, so the gain is no test. It grew the metal in just 2 of 12 more that had been set aside as poorer tests. It grew a conducting nitride in 2 of 10 that did, and only from 450 °C. Of 28 that gave an oxide, another nitride or nothing, it wrongly grew the conductor in 11 (4 with that crowding), and nothing in 14. With O₂ or O₃ as the only co-reactant, all 12 processes of Co, Cu, Ni and W really gave oxides, but it gave the metal in 7. It was off by a mean 122 K (23% of the absolute temperature; +89 K with its sign) in 11 lowest reported temperatures of growth, most of all on the nitrides, against 79 K for guessing their median. In 11 temperatures of decomposition, many only bounds and none on Cu or Ni, it was off by 264 K (51%; +264 K), or 135 K (26%; +84 K) with graphite, against 66 K. Those figures count as 650 °C the 2 that didn't grow below that, and the 7 that didn't decompose (1 with graphite)."], "members": [{"member": "Mo(110)", "note": "Near or below the simulated amounts of O*, DFT's layers rebuild the face or react, so their saturation is unsure, and a real face may go on reacting.", "rev-vdW-DF2": 0.0, "r²SCAN+rVV10": 0.0, "optB88-vdW": 0.0, "RPBE": 0.0}, {"member": "Mo(111)", "note": "With shared crowding, 125 K. At 350 °C rev-vdW-DF2 favours solid MoO2 after MoO2Cl2, by 0.24 eV an atom. The model keeps such atoms on top, for another dose to remove, so a real film may be less pure, or that solid. MoO2Cl leaves as fast as its vapour pressure in the model allows at 500 °C in r²SCAN+rVV10. That rate is an upper bound, and the pressure can be several powers of ten off, so any etching, onset or end of growth there is unsure. At 225 °C in optB88-vdW the cycles don't settle, but swing, and their mean is given. Such swings need the model's uniform layer, and may not be real. In rev-vdW-DF2 at 400 to 650 °C the cycles leave over 1.5 units of adsorbed oxide on each nm². Its crowding is from DFT's layers, which from 5 or 6 units a nm² are two storeys of linked oxide, so a real face may go on oxidising. Those curves are unsure among O*, and any oxyhalides keep their footprints. ", "rev-vdW-DF2": 150.0, "r²SCAN+rVV10": 125.0, "optB88-vdW": 150.0, "RPBE": 0.0}, {"member": "Mo(321)", "note": "In the model all sites are alike, and each fragment and top has the best place that was found, so on this face every site can act as the step's edge, and the terraces have no paths of their own. Near or below the simulated amounts of O*, DFT's layers rebuild the face or react, so their saturation is unsure, and a real face may go on reacting.", "rev-vdW-DF2": 0.0, "r²SCAN+rVV10": 0.0, "optB88-vdW": 0.0, "RPBE": 0.0}], "agreement": {"margin": 25.0, "all methods but RPBE": {"on_each_member's_sign": {"agree": 1, "disagree": 0, "too_close_to_tell": 2}, "on_each_pair's_order": {"agree": 2, "disagree": 0, "too_close_to_tell": 1}}, "all methods": {"on_each_member's_sign": {"agree": 0, "disagree": 0, "too_close_to_tell": 3}, "on_each_pair's_order": {"agree": 0, "disagree": 0, "too_close_to_tell": 3}}, "r²SCAN+rVV10 against rev-vdW-DF2": {"on_each_member's_sign": {"agree": 1, "disagree": 0, "too_close_to_tell": 2}, "on_each_pair's_order": {"agree": 2, "disagree": 0, "too_close_to_tell": 1}, "mean_difference": -8.33, "mean_absolute_difference_as_percent_of_the_mean_size": 16.7, "mean_absolute_difference_in_changes_between_members_as_percent_of_their_mean_size": 16.7}, "optB88-vdW against rev-vdW-DF2": {"on_each_member's_sign": {"agree": 1, "disagree": 0, "too_close_to_tell": 2}, "on_each_pair's_order": {"agree": 2, "disagree": 0, "too_close_to_tell": 1}, "mean_difference": 0.0, "mean_absolute_difference_as_percent_of_the_mean_size": 0.0, "mean_absolute_difference_in_changes_between_members_as_percent_of_their_mean_size": 0.0}, "RPBE against rev-vdW-DF2": {"on_each_member's_sign": {"agree": 0, "disagree": 0, "too_close_to_tell": 3}, "on_each_pair's_order": {"agree": 0, "disagree": 0, "too_close_to_tell": 3}, "mean_difference": -50.0, "mean_absolute_difference_as_percent_of_the_mean_size": 100.0, "mean_absolute_difference_in_changes_between_members_as_percent_of_their_mean_size": 100.0}}}]}